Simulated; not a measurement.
{"material": "P-3m1 SnSe₂(0001) on R-3m Ba₃As₂O₈(0001)", "family": "junctions of semiconductors and insulators", "design": {"substrate": "Ba3As2O8", "film": "SnSe2", "fit": 1}, "method": "One abrupt interface between two stoichiometric slabs in vacuum, at 0 K, with the film strained to the substrate. Indices are on the axes of each space group's standard setting. Each crystal was relaxed beforehand in r²SCAN+rVV10 in VASP. The learned potential PET-MAD ranked its faces and endings, and with D3 chose the arrangement, and but for magnetic metals and some other magnets set the film's thinning and inner displacements and each slab's far face, which DFT holds as they are. r²SCAN+rVV10 in our DFT code (PAW, 480 eV, dipole correction) relaxed up to 6 Å on each side of the interface, and the same atoms of each slab alone, for up to three pairs of endings. The values are those of the pair with the highest work of separation less the cost of its two cuts, which is the potential's less what the bare slabs gain in DFT. Band edges are those of the unstrained bulk crystals in HSE06, plus any spin–orbit shift from r²SCAN in VASP, lined up by the atoms' potentials in each slab's middle, and followed to the interface along any field there.", "check_against_measurements": {"summary": "The valence offsets were compared with published measurements on 103 pairs, whatever face was measured, and the conduction offsets on 40, many of them derived from measured gaps. They were 0.91 and 0.93 eV off (root mean square). Half of the valence offsets were within 0.38 eV, but 19 missed by over 1 eV, and the worst by 3.9 eV. Sorted afterwards, those with a face that is said to be made neutral by a partly filled plane, or with a warning of a field, did no better than predicting no change, and those with a gap of over 6 eV were about 1.2 eV off. The work and the dipole are unchecked. About a fifth of the library was added after this comparison: most of its magnets, ordered alloys and semimetals, every crystal of over 24 atoms, and those with Pr, Nd or a noble gas.", "properties": {"valence offset": {"bar": "missed, with a mean error in a change of 0.92 eV, against a bar of 0.35 and 1.76 for predicting no change", "least_change_taken_as_resolved": "0.95 eV"}, "conduction offset": {"bar": "missed, with a mean error in a change of 0.70 eV, against a bar of 0.35 and 1.42 for predicting no change", "least_change_taken_as_resolved": "0.95 eV"}}}, "known_limit": "Our DFT code often warns that a k-mesh, which is shifted off Γ, lacks the crystal's symmetry. For 107 bulk crystals with that warning, the HSE06 gaps were within 0.1 eV of VASP's. Its effect on the slabs is untested.", "warnings": ["Nothing tests how far the two crystals would react in time, or whether this interface could be grown. Other faces, endings or oxygen contents can give very different values."], "substrate": {"formula": "Ba3As2O8", "space_group": "R-3m", "lattice_lengths_A": [5.752, 5.752, 21.204], "face": "(0001)", "cells_in_the_ending": 1, "outer_planes_before_relaxing": "Ba, O₃ at 0.6 Å, As at 1.1 Å, BaO₂ at 2.7 Å", "on_the_relaxed_bare_face": "each element's outermost atom lies at a depth of 0.0 Å for Ba, 0.4 Å for O and 1.0 Å for As", "hse06_gap_eV": 6.27, "r2scan_rvv10_gap_without_spin_orbit_coupling_eV": 5.1, "spin_orbit_coupling_included": true, "bare_ionisation_energy_eV": 5.75, "bare_electron_affinity_eV": -0.52}, "film": {"formula": "SnSe2", "space_group": "P-3m1", "lattice_lengths_A": [3.835, 3.835, 6.22], "face": "(0001)", "cells_in_the_ending": 1, "outer_planes_before_relaxing": "Se, Sn at 1.6 Å", "on_the_relaxed_bare_face": "each element's outermost atom lies at a depth of 0.0 Å for Se and 1.6 Å for Sn", "note": "The lattice lengths are the unstrained crystal's, and the bare levels the strained film's.", "hse06_gap_eV": 1.27, "r2scan_rvv10_gap_without_spin_orbit_coupling_eV": 0.89, "spin_orbit_coupling_included": true, "bare_ionisation_energy_eV": 6.38, "bare_electron_affinity_eV": 5.11}, "fit": "7 cells of SnSe₂(0001) on 3 of Ba₃As₂O₈(0001), with [5-4-10] along [10-10], in 86.0 Å² and 201 atoms; the film is strained by −1.8% and −1.8% in the plane and +2.4% along its normal", "values": {"valence_offset_eV": -0.03, "conduction_offset_eV": -5.03, "work_of_separation_J_per_m2": 0.26, "shortest_distance_across_A": 3.46, "interface_dipole_eV": 0.59, "alignment": "between types I and II, as the two valence edges are nearly level"}, "standard_errors": {}, "definitions": {"valence_offset_eV": "The film's valence edge less the substrate's.", "conduction_offset_eV": "The film's conduction edge less the substrate's.", "work_of_separation_J_per_m2": "The energy to part the interface into two relaxed slabs, with the film still strained.", "shortest_distance_across_A": "The shortest distance between an atom of the substrate and one of the film.", "interface_dipole_eV": "How far joining raises the film's levels against the substrate's, from where a common vacuum level puts them."}, "search": ["the learned potential PET-MAD, with D3's dispersion, relaxed 32 placings, and has a work of separation of 0.37 J/m² for this one", "Ba₃As₂O₈ ends, before relaxing and in one cell of its face, in Ba, O₃ at 0.6 Å, As at 1.1 Å, BaO₂ at 2.7 Å", "SnSe₂ ends, before relaxing and in one cell of its face, in Se, Sn at 1.6 Å"], "other_endings": [], "bonding": "shortest distance across 3.46 Å (Se–Ba, the film's atom first); contacts within 1.17 times their covalent radii and 0.7 Å of both atoms' shortest: Se–Ba 4.7 per nm² at 3.46–3.91 Å", "structure": {"cell_A": [[0.0, 9.963, 0.0], [-8.628, -4.981, 0.0], [0.0, 0.0, 57.6]], "symbols": "Ba O O O As O Ba O As O O O Ba Ba O O O As O Ba O As O O O Ba Ba O O O As O Ba O As O O O Ba Ba O O O As O Ba O As O O O Ba Ba O O O As O Ba O As O O O Ba Ba O O O As O Ba O As O O O Ba Ba O O O As O Ba O As O O O Ba Ba O O O As O Ba O As O O O Ba Ba O O O As O Ba O As O O O Ba Se Sn Se Se Sn Se Se Sn Se Se Sn Se Se Sn Se Se Sn Se Se Sn Se Se Sn Se Se Sn Se Se Sn Se Se Sn Se Se Sn Se Se Sn Se Se Sn Se Se Sn Se Se Sn Se Se Sn Se Se Sn Se Se Sn Se Se Sn Se Se Sn Se Se Sn Se Se Sn Se Se Sn Se Se Sn Se Se Sn Se Se Sn Se Se Sn Se", "substrate_atoms": 117, "positions_from_the_learned_potential_A": [[-5.75, -0.0, 6.54], [-1.5, 2.44, 6.98], [-4.24, 2.47, 6.98], [-2.89, 0.08, 6.97], [-2.88, 1.66, 7.57], [-5.75, -0.0, 9.0], [-5.75, 3.33, 9.06], [-2.88, 1.65, 9.27], [-5.75, -0.0, 10.69], [-4.26, 4.18, 11.25], [-7.24, 4.18, 11.25], [-5.75, 1.6, 11.25], [-2.88, 1.66, 11.82], [-5.75, 3.32, 13.46], [-4.36, 0.8, 14.03], [-1.39, 0.8, 14.03], [-2.88, 3.38, 14.03], [-5.75, 0.0, 14.61], [-5.75, 3.32, 16.04], [-2.88, 1.66, 16.17], [-2.88, 4.98, 16.3], [-5.75, 3.32, 17.74], [-7.14, 2.52, 18.32], [-4.36, 2.52, 18.32], [-5.75, 4.92, 18.32], [-5.75, 0.0, 18.88], [-2.88, 1.66, 20.53], [-4.37, 4.12, 21.07], [-7.13, 4.12, 21.06], [-5.75, 1.72, 21.06], [-5.75, 3.32, 21.64], [-2.92, 1.67, 23.04], [-5.75, 0.01, 23.29], [-5.77, 3.31, 23.33], [-2.88, 1.67, 24.74], [-4.25, 0.89, 25.35], [-1.51, 0.86, 25.29], [-2.85, 3.25, 25.33], [-5.78, 3.32, 25.84], [-8.62, 4.98, 6.54], [-4.37, 7.43, 6.98], [-7.12, -2.51, 6.98], [-5.77, 5.06, 6.97], [-5.75, 6.64, 7.57], [-8.63, 4.98, 9.0], [-8.63, -1.66, 9.06], [-5.75, 6.63, 9.27], [-8.63, 4.98, 10.69], [-7.14, -0.8, 11.25], [-1.49, 4.18, 11.25], [-0.0, 1.6, 11.25], [-5.75, -3.32, 11.82], [-0.0, 3.32, 13.46], [-7.24, -4.18, 14.03], [-4.26, 5.78, 14.03], [-5.75, -1.6, 14.03], [-0.0, 0.0, 14.61], [-8.63, -1.66, 16.04], [-5.75, -3.32, 16.17], [-5.75, -0.0, 16.3], [-0.0, 3.32, 17.74], [-1.39, 2.52, 18.32], [-7.24, -2.46, 18.32], [0.0, 4.92, 18.32], [-0.0, 0.0, 18.88], [-5.75, -3.32, 20.53], [-7.24, -0.86, 21.07], [-1.38, 4.12, 21.07], [-0.0, 1.73, 21.05], [-8.63, -1.66, 21.64], [-5.74, 6.62, 23.05], [-8.61, 4.99, 23.28], [-8.63, -1.69, 23.32], [-5.74, 6.64, 24.75], [-7.13, -4.1, 25.33], [-4.39, 5.83, 25.35], [-5.74, -1.73, 25.33], [-8.61, -1.69, 25.83], [-2.87, 4.98, 6.54], [-7.25, 2.44, 6.98], [-1.37, 7.45, 6.98], [-0.01, 5.06, 6.97], [-8.63, 1.66, 7.57], [-2.88, 4.98, 9.0], [-2.87, -1.66, 9.06], [-0.0, 6.63, 9.27], [-2.88, 4.98, 10.69], [-1.39, -0.8, 11.25], [-4.36, -0.8, 11.25], [-2.88, 6.58, 11.25], [-0.0, 6.64, 11.82], [-2.88, -1.66, 13.46], [-1.49, 5.78, 14.03], [-7.14, 0.8, 14.03], [0.0, 8.36, 14.03], [-2.88, 4.98, 14.61], [-2.88, -1.66, 16.04], [0.0, 6.64, 16.17], [-0.0, -0.0, 16.3], [-2.88, -1.66, 17.74], [-4.26, -2.46, 18.32], [-1.49, 7.5, 18.32], [-2.88, -0.06, 18.32], [-2.88, 4.98, 18.88], [0.0, 6.64, 20.53], [-1.49, -0.86, 21.07], [-4.26, -0.86, 21.06], [-2.88, 6.71, 21.06], [-2.88, -1.66, 21.64], [-8.62, 1.62, 23.05], [-2.88, 4.99, 23.3], [-2.88, 8.29, 23.32], [-0.0, 6.64, 24.75], [-1.38, 5.87, 25.34], [-7.26, 0.87, 25.35], [-8.62, 3.25, 25.3], [-2.85, -1.62, 25.83], [-6.42, 4.29, 51.06], [-8.48, 5.0, 49.47], [-8.06, 2.87, 47.87], [-6.42, 4.3, 44.8], [-8.48, 5.01, 43.2], [-8.07, 2.88, 41.6], [-6.42, 4.3, 38.43], [-8.48, 5.01, 36.83], [-8.07, 2.88, 35.23], [-6.45, 4.3, 32.16], [-8.48, 5.02, 30.52], [-8.08, 2.87, 28.95], [-2.72, 5.0, 51.06], [-4.78, 5.71, 49.47], [-4.36, 3.58, 47.87], [-2.73, 5.01, 44.8], [-4.78, 5.72, 43.2], [-4.37, 3.59, 41.6], [-2.73, 5.01, 38.43], [-4.78, 5.72, 36.83], [-4.37, 3.59, 35.23], [-2.73, 5.01, 32.18], [-4.81, 5.72, 30.63], [-4.36, 3.61, 29.02], [-3.96, 1.44, 51.06], [-6.01, 2.15, 49.47], [-5.6, 0.02, 47.87], [-3.96, 1.45, 44.8], [-6.01, 2.17, 43.2], [-5.6, 0.03, 41.6], [-3.96, 1.45, 38.43], [-6.01, 2.17, 36.83], [-5.6, 0.03, 35.23], [-3.97, 1.46, 32.18], [-6.02, 2.16, 30.57], [-5.61, 0.04, 28.95], [-7.65, 0.73, 51.06], [-1.08, 6.42, 49.47], [-0.67, 4.29, 47.87], [-7.66, 0.74, 44.8], [-1.08, 6.44, 43.2], [-0.67, 4.3, 41.6], [-7.66, 0.74, 38.43], [-1.08, 6.44, 36.83], [-0.67, 4.3, 35.23], [-7.65, 0.74, 32.18], [-1.07, 6.46, 30.64], [-0.69, 4.32, 29.03], [-0.26, 2.15, 51.06], [-2.31, 2.87, 49.47], [-1.9, 0.73, 47.87], [-0.26, 2.16, 44.8], [-2.32, 2.88, 43.2], [-1.91, 0.74, 41.6], [-0.26, 2.16, 38.43], [-2.32, 2.88, 36.83], [-1.91, 0.74, 35.23], [-0.24, 2.15, 32.16], [-2.3, 2.86, 30.62], [-1.92, 0.76, 28.95], [-1.49, 8.56, 51.06], [-3.55, -0.69, 49.47], [-3.13, 7.14, 47.87], [-1.49, 8.57, 44.8], [-3.55, -0.68, 43.2], [-3.14, 7.15, 41.6], [-1.49, 8.57, 38.43], [-3.55, -0.68, 36.83], [-3.14, 7.15, 35.23], [-1.49, 8.61, 32.16], [-3.55, -0.66, 30.58], [-3.14, 7.13, 29.04], [-5.19, -2.12, 51.06], [-7.24, -1.4, 49.47], [-6.83, -3.54, 47.87], [-5.19, -2.11, 44.8], [-7.25, -1.39, 43.2], [-6.84, -3.53, 41.6], [-5.19, -2.11, 38.43], [-7.25, -1.39, 36.83], [-6.84, -3.53, 35.23], [-5.19, -2.09, 32.18], [-7.23, -1.39, 30.57], [-6.82, -3.51, 28.95]], "relaxed_positions_A": [[-5.75, -0.0, 6.54], [-1.5, 2.44, 6.98], [-4.24, 2.47, 6.98], [-2.89, 0.08, 6.97], [-2.88, 1.66, 7.57], [-5.75, -0.0, 9.0], [-5.75, 3.33, 9.06], [-2.88, 1.65, 9.27], [-5.75, 0.0, 10.69], [-4.26, 4.18, 11.25], [-7.24, 4.18, 11.25], [-5.75, 1.6, 11.25], [-2.88, 1.66, 11.82], [-5.75, 3.32, 13.46], [-4.36, 0.8, 14.03], [-1.39, 0.8, 14.03], [-2.88, 3.38, 14.03], [-5.75, 0.0, 14.61], [-5.75, 3.32, 16.04], [-2.88, 1.66, 16.17], [-2.88, 4.98, 16.3], [-5.75, 3.32, 17.74], [-7.14, 2.52, 18.32], [-4.36, 2.52, 18.32], [-5.75, 4.92, 18.32], [-5.75, 0.0, 18.88], [-2.88, 1.66, 20.53], [-4.37, 4.12, 21.1], [-7.14, 4.12, 21.09], [-5.75, 1.72, 21.1], [-5.75, 3.32, 21.65], [-2.92, 1.67, 23.11], [-5.75, 0.01, 23.29], [-5.77, 3.32, 23.34], [-2.88, 1.67, 24.8], [-4.25, 0.88, 25.42], [-1.5, 0.86, 25.36], [-2.86, 3.25, 25.4], [-5.78, 3.32, 25.81], [-8.62, 4.98, 6.54], [-4.37, 7.43, 6.98], [-7.12, -2.51, 6.98], [-5.77, 5.06, 6.97], [-5.75, 6.64, 7.57], [-8.63, 4.98, 9.0], [-8.63, -1.66, 9.06], [-5.75, 6.63, 9.27], [-8.63, 4.98, 10.69], [-7.14, -0.8, 11.25], [-1.49, 4.18, 11.25], [0.0, 1.6, 11.25], [-5.75, -3.32, 11.82], [0.0, 3.32, 13.46], [-7.24, -4.18, 14.03], [-4.26, 5.78, 14.03], [-5.75, -1.6, 14.03], [0.0, 0.0, 14.61], [-8.63, -1.66, 16.04], [-5.75, -3.32, 16.17], [-5.75, 0.0, 16.3], [0.0, 3.32, 17.74], [-1.39, 2.52, 18.32], [-7.24, -2.46, 18.32], [0.0, 4.92, 18.32], [0.0, 0.0, 18.88], [-5.75, -3.32, 20.53], [-7.24, -0.86, 21.1], [-1.39, 4.12, 21.1], [-0.0, 1.72, 21.09], [-8.63, -1.66, 21.65], [-5.74, 6.64, 23.11], [-8.62, 4.98, 23.27], [-8.63, -1.68, 23.34], [-5.74, 6.64, 24.81], [-7.13, -4.11, 25.39], [-4.38, 5.83, 25.41], [-5.74, -1.74, 25.4], [-8.61, -1.69, 25.79], [-2.87, 4.98, 6.54], [-7.25, 2.44, 6.98], [-1.37, 7.45, 6.98], [-0.01, 5.06, 6.97], [-8.63, 1.66, 7.57], [-2.88, 4.98, 9.0], [-2.87, -1.66, 9.06], [-0.0, 6.63, 9.27], [-2.88, 4.98, 10.69], [-1.39, -0.8, 11.25], [-4.36, -0.8, 11.25], [-2.88, 6.58, 11.25], [0.0, 6.64, 11.82], [-2.88, -1.66, 13.46], [-1.49, 5.78, 14.03], [-7.14, 0.8, 14.03], [0.0, 8.36, 14.03], [-2.88, 4.98, 14.61], [-2.88, -1.66, 16.04], [0.0, 6.64, 16.17], [0.0, 0.0, 16.3], [-2.88, -1.66, 17.74], [-4.26, -2.46, 18.32], [-1.49, 7.5, 18.32], [-2.88, -0.06, 18.32], [-2.88, 4.98, 18.88], [0.0, 6.64, 20.53], [-1.49, -0.86, 21.09], [-4.26, -0.86, 21.1], [-2.88, 6.7, 21.09], [-2.88, -1.66, 21.65], [-8.62, 1.63, 23.11], [-2.88, 4.99, 23.29], [-2.88, 8.3, 23.34], [-0.0, 6.63, 24.81], [-1.38, 5.86, 25.41], [-7.26, 0.86, 25.41], [-8.62, 3.25, 25.37], [-2.86, -1.63, 25.79], [-6.41, 4.29, 51.11], [-8.47, 5.0, 49.52], [-8.05, 2.87, 47.92], [-6.41, 4.3, 44.85], [-8.47, 5.02, 43.25], [-8.06, 2.88, 41.65], [-6.41, 4.3, 38.48], [-8.47, 5.02, 36.89], [-8.06, 2.88, 35.29], [-6.46, 4.3, 32.15], [-8.48, 5.02, 30.49], [-8.08, 2.87, 28.93], [-2.72, 5.0, 51.11], [-4.77, 5.72, 49.52], [-4.35, 3.58, 47.92], [-2.72, 5.01, 44.85], [-4.77, 5.73, 43.25], [-4.36, 3.59, 41.65], [-2.72, 5.01, 38.48], [-4.77, 5.73, 36.89], [-4.36, 3.59, 35.29], [-2.73, 5.01, 32.18], [-4.81, 5.72, 30.6], [-4.35, 3.61, 29.0], [-3.95, 1.45, 51.11], [-6.0, 2.16, 49.52], [-5.59, 0.03, 47.92], [-3.95, 1.46, 44.85], [-6.0, 2.17, 43.25], [-5.59, 0.03, 41.65], [-3.95, 1.46, 38.48], [-6.0, 2.17, 36.89], [-5.59, 0.03, 35.29], [-3.97, 1.46, 32.16], [-6.02, 2.17, 30.54], [-5.6, 0.04, 28.92], [-7.65, 0.73, 51.11], [-1.07, 6.43, 49.52], [-0.66, 4.3, 47.92], [-7.65, 0.74, 44.85], [-1.07, 6.44, 43.25], [-0.66, 4.3, 41.65], [-7.65, 0.74, 38.48], [-1.07, 6.44, 36.89], [-0.66, 4.3, 35.29], [-7.64, 0.74, 32.17], [-1.08, 6.46, 30.62], [-0.7, 4.33, 29.02], [-0.25, 2.16, 51.11], [-2.3, 2.87, 49.52], [-1.89, 0.74, 47.92], [-0.25, 2.17, 44.85], [-2.31, 2.88, 43.25], [-1.9, 0.75, 41.65], [-0.25, 2.17, 38.48], [-2.31, 2.88, 36.89], [-1.9, 0.75, 35.29], [-0.24, 2.15, 32.15], [-2.31, 2.87, 30.6], [-1.92, 0.76, 28.93], [-1.48, 8.56, 51.11], [-3.54, -0.69, 49.52], [-3.12, 7.14, 47.92], [-1.48, 8.57, 44.85], [-3.54, -0.68, 43.25], [-3.13, 7.15, 41.65], [-1.48, 8.57, 38.48], [-3.54, -0.68, 36.89], [-3.13, 7.15, 35.29], [-1.49, 8.61, 32.15], [-3.56, -0.66, 30.55], [-3.14, 7.13, 29.02], [-5.18, -2.11, 51.11], [-7.23, -1.4, 49.52], [-6.82, -3.53, 47.92], [-5.18, -2.1, 44.85], [-7.24, -1.39, 43.25], [-6.83, -3.52, 41.65], [-5.18, -2.1, 38.48], [-7.24, -1.39, 36.89], [-6.83, -3.52, 35.29], [-5.19, -2.09, 32.16], [-7.23, -1.39, 30.54], [-6.82, -3.51, 28.93]], "largest_force_eV_per_A": 0.018}, "run_times": ["structure search with the learned potential PET-MAD and D3 (201 atoms): 568 s on 16 vCPUs (AMD EPYC).", "r²SCAN+rVV10 potentials and edges of a bulk crystal in our DFT code, 2 runs (3 to 13 atoms): 5 to 8 s each on 16 vCPUs (AMD EPYC, Intel Xeon).", "HSE06 band edges of a bulk crystal in our DFT code, 2 runs (3 to 13 atoms): 6 to 15 s each on 16 vCPUs (AMD EPYC).", "r²SCAN+rVV10 relaxation of a slab in our DFT code (201 atoms): 4,178 s on 16 vCPUs (Intel Xeon).", "r²SCAN+rVV10 single point of a slab in our DFT code (201 atoms): 406 s on 60 vCPUs (Intel Xeon).", "r²SCAN+rVV10 relaxation of a slab in our DFT code, 2 runs (84 to 117 atoms): 66 to 71 s each on 16 vCPUs (AMD EPYC, Intel Xeon).", "r²SCAN+rVV10 single point of a slab in our DFT code, 2 runs (84 to 117 atoms): 81 to 143 s each on 16 vCPUs (AMD EPYC, Intel Xeon)."]}